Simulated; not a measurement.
{"formula": "Y3ScS6", "space_group": "Pnnm", "property": "band gap", "method": {"name": "HSE06, without phonons or spin–orbit coupling, but for the values that name the coupling", "program": "dft", "known_error": "In our tests on 150 semiconductors to which it gave 1 to 4 eV, HSE06 missed the measured gap by 0.3 eV on average, and was up to about 1 eV too narrow in ionic ones."}, "values": {"band_gap_eV": 1.38, "gap_type": "direct", "valence_top_at": "Γ", "conduction_bottom_at": "Γ", "least_direct_gap_eV": 1.38, "band_gap_with_spin_orbit_eV": 1.37}, "structure": {"cell": {"a": 13.53, "b": 16.333, "c": 3.807}, "sites": [["Y", "4g", 0.2489, 0.1023, 0], ["Y", "4g", 0.3157, 0.8508, 0], ["Y", "4g", 0.4549, 0.2788, 0], ["Sc", "2a", 0, 0, 0], ["Sc", "2c", 0, 0.5, 0], ["S", "4g", 0.1075, 0.2483, 0], ["S", "4g", 0.12, 0.8859, 0], ["S", "4g", 0.1862, 0.71, 0], ["S", "4g", 0.1876, 0.4776, 0], ["S", "4g", 0.4073, 0.5783, 0], ["S", "4g", 0.4803, 0.1044, 0]], "relaxed_in": "r²SCAN", "starting_structure": "a guess, made by putting other elements into another crystal's structure, and relaxing or resizing it with learned potentials"}, "ground_state": {"method": "r²SCAN", "program": "dft", "energy_above_hull_meV_per_atom": 13, "band_gap_eV": 0.89, "magnetic_order": "none"}, "notes_on_the_results": {"notes": ["The gap with spin–orbit coupling is HSE06's, less the 0.01 eV that the coupling takes from the gap in r²SCAN on this structure."]}, "run_times": {"this_property": ["HSE06 single point with band energies (40 atoms, 10 k-points, bands at 3 k-points): 43 s on 32 vCPUs (Intel Xeon).", "r²SCAN+SOC single point with band energies (40 atoms, 16 k-points, with a search for the band edges over many further k-points): 42 s on 16 vCPUs (AMD EPYC).", "Together these used 34 vCPU-minutes.", "Of these, the runs added for a study of the band edges with spin–orbit coupling (methods run: r²SCAN+SOC) used 11 vCPU-minutes.", "A calculation may also rest on runs that weren't added for it."]}}